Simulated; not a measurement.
{"formula": "V5Ru6Zn", "space_group": "Cmmm", "property": "magnetic ground state among collinear orders", "method": {"name": "r²SCAN", "program": "dft", "known_error": "On metals of V to Ni other than oxides and halides in our tests, it told rightly whether a magnet has a net moment or is an antiferromagnet in 82 of 96, made strong magnets' net moments 14% too large on average, and gave moments to 13 of 22 that have no magnetic order. Its competing phases and elements may have used any of our builds. Put on one zero, their energies agreed within 0.13 meV per atom in nine of ten, but about one magnetic run in fifty ended in another state."}, "notes": ["The moments are spins alone, and a site's is that within a sphere whose radius is about 0.4 of its atom's shortest bond.", "A label such as V1 counts that element's sites, in the structure's order.", "The polarisation is averaged over about 0.1 eV.", "Moments that are too large can reverse the polarisation's sign, as they do in iron.", "In our tests r²SCAN made most magnetic metals' net moments too large, a few by over half. A weak moment can be several times too large, and even a large one may not be real."], "caution": "Some of these results are doubtful; see the notes after them.", "structure": {"cell": {"a": 4.21, "b": 12.673, "c": 5.989}, "sites": [["V", "2a", 0, 0, 0], ["V", "4i", 0, 0.3303, 0], ["V", "4j", 0, 0.3386, 0.5], ["Ru", "4l", 0, 0.5, 0.2466], ["Ru", "8n", 0, 0.1683, 0.2524], ["Zn", "2d", 0, 0, 0.5]], "relaxed_in": "r²SCAN", "starting_structure": "a guess, made by putting other elements into another crystal's structure, and relaxing or resizing it with learned potentials"}, "values": {"magnetic_order": "ferromagnetic", "kind_of_order_is_decided_in_this_method": true, "net_moment_μB_per_formula_unit": 2.19, "magnetisation_T": 0.16, "site_moments_μB": {"V1": 0.39, "V2": 0.75, "V3": 0.37, "Ru1": -0.1, "Ru2": -0.12}, "spin_polarisation_at_fermi_level_percent": 59, "list_of_orders": [{"order": "parallel spins", "energy_meV_per_magnetic_atom": 0}, {"order": "spins opposed in none of the V2–V2 pairs at 2.93 Å, all of the V1–V1 pairs at 5.99 Å and all of the V2–V2 pairs at 5.99 Å (0.3 to 0.6 μB on only 3/5 of the V)", "energy_meV_per_magnetic_atom": 15.9}, {"order": "spins opposed in 1/4 of the V2–V2 pairs at 2.93 Å, none of the V1–V1 pairs at 5.99 Å and none of the V2–V2 pairs at 5.99 Å (0.2 to 0.7 μB on only 4/5 of the V)", "energy_meV_per_magnetic_atom": 19.5}, {"order": "spins opposed in all of the V2–V2 pairs at 2.93 Å, none of the V1–V1 pairs at 5.99 Å and none of the V2–V2 pairs at 5.99 Å (0.3 μB on V)", "energy_meV_per_magnetic_atom": 23}]}, "ground_state": {"method": "r²SCAN", "program": "dft", "energy_above_hull_meV_per_atom": 14}, "notes_on_the_results": {"notes": ["By their coarse meshes of k-points, the list's energies can be several meV off.", "This is the lowest state found from 28 collinear starts. The list's distances and energies, per magnetic atom, are from rougher runs with fewer k-points, on the structure relaxed from parallel spins. With the two compared states relaxed and with the full k-points, the best other state lies 13.1 meV per magnetic atom higher. The list leaves out further states, from +23 up. The atoms that count as magnetic here are 3/5 of the V."]}}